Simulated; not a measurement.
{"material": "I4/mcm Co₂B(110) on P2₁/c ZrO₂(11-1)", "family": "metals on semiconductors and insulators", "design": {"substrate": "ZrO2", "film": "Co2B", "fit": 1}, "method": "One abrupt interface between two stoichiometric slabs in vacuum, at 0 K, with the film strained to the substrate. Indices are on the axes of each space group's standard setting. Each crystal was relaxed beforehand in r²SCAN+rVV10 in VASP. The learned potential PET-MAD ranked its faces and endings, and with D3 chose the arrangement, and but for magnetic metals and some other magnets set the film's thinning and inner displacements and each slab's far face, which DFT holds as they are. r²SCAN+rVV10 in our DFT code (PAW, 480 eV, dipole correction) relaxed up to 6 Å on each side of the interface, and the same atoms of each slab alone, for up to three pairs of endings. The values are those of the pair with the highest work of separation less the cost of its two cuts, which is the potential's less what the bare slabs gain in DFT. Band edges are those of the unstrained bulk crystals in HSE06, plus any spin–orbit shift from r²SCAN in VASP, lined up by the atoms' potentials in each slab's middle, and followed to the interface along any field there.", "check_against_measurements": {"summary": "The barriers were compared with published measurements on 249 pairs, whatever face was measured and with a pair's two barriers related by its measured gap, and were 0.45 eV off for electrons and 0.53 for holes (root mean square), with the largest misses on wide gaps. Their differences between two substrates under one metal beat predicting none, though for electrons only narrowly without the gaps of over 5 eV, but those between two metals on one substrate didn't: they were 0.44 eV off against 0.38, though 70% of those measured at 0.2 eV or more had the right sign. The works were compared with those of 62 pairs, mostly from liquid drops on ceramics or glass and then raised by 28% (the median by which the solid metals' calculated surface energies exceed their liquids' measured surface tensions), and were 0.76 J/m² too high on average, most of all on nitrides, SiC and diamond, and their differences were worse than predicting none (1.04 against 0.54 J/m²). The dipole is unchecked. Where two metals' barriers were calculated to differ by 0.65 eV or more, the measured difference was typically a third of that, so a ranking of metals is the calculation's, and may not hold in real contacts. The 25 electron barriers that were calculated at 0.6 eV or less, with 1.5 eV or more for holes, were 0.5 eV too low on average. About a fifth of the library was added after this comparison: most of its magnets, ordered alloys and semimetals, every crystal of over 24 atoms, and those with Pr, Nd or a noble gas. Eleven electron barriers with those metals, seven of them Cr's, were then 0.77 eV off, or 0.43 without Cr on BN, which was 2.2 eV too low. Three more were stopped unfinished.", "properties": {"electron barrier": {"bar": "missed, with an error in a change of substrate of 0.63 eV, against a bar of 0.40 and 1.31 for predicting no change", "least_change_taken_as_resolved": "0.65 eV"}, "hole barrier": {"bar": "missed, with an error in a change of substrate of 0.80 eV, against a bar of 0.40 and 1.71 for predicting no change", "least_change_taken_as_resolved": "0.8 eV"}}, "failed": {"a barrier's change between two metals on one substrate": "an error of 0.44 eV, against a bar of 0.40 and 0.38 for predicting no change", "work of separation": "an error in a change of 1.04 J/m², against a bar of 0.45 and 0.54 for predicting no change"}}, "known_limit": "Against measurements of liquid metals on crystals with a gap, this method's works of separation did worse than predicting no change. They are those of ideal, clean faces, and can be many times the measured ones, above all on diamond, SiC and nitrides.", "warnings": ["Nothing tests how far the two crystals would react in time, or whether this interface could be grown. Other faces, endings or oxygen contents can give very different values."], "caution": "Some of these results are doubtful; see the notes after them.", "substrate": {"formula": "ZrO2", "space_group": "P2_1/c", "lattice_lengths_A": [5.141, 5.22, 5.318], "face": "(11-1)", "cells_in_the_ending": 1, "outer_planes_before_relaxing": "O, O₂ at 0.5 Å, Zr₂O at 1.0 Å, Zr₂O at 1.4 Å", "on_the_relaxed_bare_face": "each element's outermost atom lies at a depth of 0.0 Å for O and 0.9 Å for Zr", "hse06_gap_eV": 5.2, "r2scan_rvv10_gap_without_spin_orbit_coupling_eV": 4.13, "spin_orbit_coupling_included": true, "bare_ionisation_energy_eV": 7.84, "bare_electron_affinity_eV": 2.64}, "film": {"formula": "Co2B", "space_group": "I4/mcm", "lattice_lengths_A": [4.914, 4.914, 4.244], "face": "(110)", "cells_in_the_ending": 1, "outer_planes_before_relaxing": "Co₂, Co at 1.2 Å, B₂ at 1.7 Å, Co at 2.3 Å", "on_the_relaxed_bare_face": "each element's outermost atom lies at a depth of 0.0 Å for Co and 1.6 Å for B", "note": "The lattice lengths are the unstrained crystal's, and the bare levels the strained film's.", "bare_work_function_eV": 4.73}, "fit": "3 cells of Co₂B(110) on 1 of ZrO₂(11-1), with [1-10] along [101], in 44.5 Å² and 144 atoms; the film is strained by +3.4% and −2.7% in the plane and −0.4% along its normal", "values": {"electron_barrier_eV": 1.47, "hole_barrier_eV": 3.73, "work_of_separation_J_per_m2": 1.84, "shortest_distance_across_A": 1.89, "interface_dipole_eV": 0.62}, "standard_errors": {}, "definitions": {"electron_barrier_eV": "The substrate's conduction edge less the Fermi level.", "hole_barrier_eV": "The Fermi level less the substrate's valence edge.", "work_of_separation_J_per_m2": "The energy to part the interface into two relaxed slabs, with the film still strained.", "shortest_distance_across_A": "The shortest distance between an atom of the substrate and one of the film.", "interface_dipole_eV": "How far joining raises the film's levels against the substrate's, from where a common vacuum level puts them."}, "search": ["the learned potential PET-MAD, with D3's dispersion, relaxed 32 placings of 2 pairs of endings, and has a work of separation of 1.90 J/m² for this one", "ZrO₂ ends, before relaxing and in one cell of its face, in O, O₂ at 0.5 Å, Zr₂O at 1.0 Å, Zr₂O at 1.4 Å", "Co₂B ends, before relaxing and in one cell of its face, in Co₂, Co at 1.2 Å, B₂ at 1.7 Å, Co at 2.3 Å", "the potential has no spin, and was given Ni in place of Co", "in the search, ferromagnetic Co₂B kept its bulk's structure throughout"], "other_endings": ["in the same DFT with Co₂B ending in Co, B₂ at 0.6 Å, Co at 1.1 Å, Co₂ at 2.3 Å, which ranks 0.07 J/m² behind: electron barrier 1.52 eV, hole barrier 3.68 eV, dipole +0.41 eV and work of separation 1.77 J/m², with a bare work function of 4.57 eV for Co₂B and B–O nearest across (its joined cell's furthest atom, of B, moved 0.37 Å)"], "bonding": "shortest distance across 1.89 Å (Co–O, the film's atom first); contacts within 1.17 times their covalent radii and 0.7 Å of both atoms' shortest: Co–O 11.2 per nm² at 1.89–2.07 Å, Co–Zr 6.7 per nm² at 2.75–3.43 Å", "structure": {"cell_A": [[6.774, 0.0, 0.0], [3.25, 6.566, 0.0], [0.0, 0.0, 46.08]], "symbols": "O O O Zr O Zr Zr O Zr O O O O O O Zr O Zr Zr O Zr O O O O O O Zr O Zr Zr O Zr O O O O O O Zr O Zr Zr O Zr O O O O O O Zr O Zr Zr O Zr O O O O O O Zr O Zr Zr O Zr O O O Co B B Co Co Co Co B B Co Co Co Co B B Co Co Co Co B B Co Co Co Co B B Co Co Co Co B B Co Co Co Co B B Co Co Co Co B B Co Co Co Co B B Co Co Co Co B B Co Co Co Co B B Co Co Co Co B B Co Co Co", "substrate_atoms": 72, "positions_from_the_learned_potential_A": [[4.4, 2.14, 6.92], [1.41, 1.27, 7.36], [6.15, 4.51, 7.45], [6.16, 2.23, 7.81], [6.01, 0.11, 7.84], [4.51, 5.89, 8.08], [7.93, 5.18, 8.36], [3.12, 4.3, 8.06], [3.01, 2.24, 8.35], [3.23, 0.07, 8.88], [7.78, 3.2, 9.06], [4.98, 2.36, 9.41], [4.26, 6.18, 10.05], [8.24, 5.46, 10.44], [2.77, 2.03, 10.64], [6.24, 6.39, 10.98], [6.05, 4.34, 11.13], [8.02, 3.4, 11.22], [4.73, 2.78, 11.41], [6.7, 1.85, 11.53], [9.74, 6.4, 11.68], [3.22, 4.19, 12.0], [4.5, 0.75, 12.18], [4.93, 6.53, 12.56], [7.8, 3.82, 13.24], [4.98, 3.03, 13.62], [9.51, 6.17, 13.81], [2.99, 3.96, 14.14], [2.79, 1.92, 14.3], [4.75, 1.02, 14.41], [1.48, 0.35, 14.56], [6.69, 6.01, 14.67], [6.49, 3.98, 14.83], [6.74, 1.76, 15.16], [4.5, 4.9, 15.35], [8.45, 4.11, 15.73], [4.55, 1.4, 16.41], [1.73, 0.62, 16.79], [6.26, 3.75, 16.98], [6.51, 1.54, 17.31], [9.56, 6.07, 17.47], [4.75, 5.17, 17.57], [8.25, 4.5, 17.73], [3.44, 3.6, 17.84], [3.24, 1.56, 17.99], [6.74, 5.91, 18.33], [1.25, 2.48, 18.52], [5.2, 1.7, 18.89], [4.55, 5.55, 19.58], [8.5, 4.79, 19.96], [3.0, 1.32, 20.15], [6.51, 5.68, 20.47], [6.3, 3.64, 20.55], [1.49, 2.76, 20.69], [5.0, 2.08, 20.87], [6.97, 1.19, 21.05], [3.25, 5.71, 21.15], [3.48, 3.5, 21.43], [4.78, 0.06, 21.71], [5.22, 5.78, 22.12], [8.02, 3.33, 22.68], [5.25, 2.37, 23.05], [2.98, 5.5, 23.3], [3.27, 3.27, 23.54], [3.07, 1.22, 23.66], [5.04, 0.39, 23.83], [4.92, 6.3, 24.12], [7.0, 5.49, 24.61], [6.75, 3.34, 24.3], [6.91, 1.17, 24.6], [4.8, 4.24, 24.65], [1.92, 3.14, 25.1], [4.07, 1.58, 39.16], [2.35, 2.68, 38.6], [2.4, 0.49, 38.6], [7.46, 1.58, 38.03], [5.21, 1.58, 36.87], [2.93, 1.58, 36.87], [7.46, 1.58, 35.7], [2.4, 0.49, 35.14], [2.35, 2.68, 35.14], [4.07, 1.58, 34.57], [1.83, 1.58, 33.41], [6.32, 1.58, 33.41], [4.07, 1.58, 32.24], [2.35, 2.68, 31.67], [2.4, 0.49, 31.67], [7.46, 1.58, 31.11], [5.21, 1.58, 29.94], [2.93, 1.58, 29.94], [7.46, 1.58, 28.78], [2.4, 0.49, 28.21], [2.35, 2.68, 28.21], [4.07, 1.58, 27.65], [1.83, 1.58, 26.48], [6.32, 1.58, 26.48], [7.41, 3.77, 39.16], [5.7, 4.87, 38.6], [5.74, 2.68, 38.6], [4.03, 3.77, 38.03], [8.55, 3.77, 36.87], [6.27, 3.77, 36.87], [4.03, 3.77, 35.7], [5.74, 2.68, 35.14], [5.7, 4.87, 35.14], [7.41, 3.77, 34.57], [5.17, 3.77, 33.41], [2.88, 3.77, 33.41], [7.41, 3.77, 32.24], [5.7, 4.87, 31.67], [5.74, 2.68, 31.67], [4.03, 3.77, 31.11], [8.55, 3.77, 29.94], [6.27, 3.77, 29.94], [4.03, 3.77, 28.78], [5.74, 2.68, 28.21], [5.7, 4.87, 28.21], [7.41, 3.77, 27.65], [5.17, 3.77, 26.48], [2.88, 3.77, 26.48], [3.98, 5.96, 39.16], [5.79, 0.49, 38.6], [9.08, 4.87, 38.6], [7.37, 5.96, 38.03], [5.12, 5.96, 36.87], [9.61, 5.96, 36.87], [7.37, 5.96, 35.7], [9.08, 4.87, 35.14], [5.79, 0.49, 35.14], [3.98, 5.96, 34.57], [8.51, 5.96, 33.41], [6.23, 5.96, 33.41], [3.98, 5.96, 32.24], [5.79, 0.49, 31.67], [9.08, 4.87, 31.67], [7.37, 5.96, 31.11], [5.12, 5.96, 29.94], [9.61, 5.96, 29.94], [7.37, 5.96, 28.78], [9.08, 4.87, 28.21], [5.79, 0.49, 28.21], [3.98, 5.96, 27.65], [8.51, 5.96, 26.48], [6.23, 5.96, 26.48]], "relaxed_positions_A": [[4.4, 2.14, 6.92], [1.41, 1.27, 7.36], [6.15, 4.51, 7.45], [6.16, 2.23, 7.81], [6.01, 0.11, 7.84], [4.51, 5.89, 8.08], [7.93, 5.18, 8.36], [3.12, 4.3, 8.06], [3.01, 2.24, 8.35], [3.23, 0.07, 8.88], [7.78, 3.2, 9.06], [4.98, 2.36, 9.41], [4.26, 6.18, 10.05], [8.24, 5.46, 10.44], [2.77, 2.03, 10.64], [6.24, 6.39, 10.98], [6.05, 4.34, 11.13], [8.02, 3.4, 11.22], [4.73, 2.78, 11.41], [6.7, 1.85, 11.53], [9.74, 6.4, 11.68], [3.22, 4.19, 12.0], [4.5, 0.75, 12.18], [4.93, 6.53, 12.56], [7.8, 3.82, 13.24], [4.98, 3.03, 13.62], [9.51, 6.17, 13.81], [2.99, 3.96, 14.14], [2.79, 1.92, 14.3], [4.75, 1.02, 14.41], [1.48, 0.35, 14.56], [6.69, 6.01, 14.67], [6.49, 3.98, 14.83], [6.74, 1.76, 15.16], [4.5, 4.9, 15.35], [8.45, 4.11, 15.73], [4.55, 1.4, 16.41], [1.73, 0.62, 16.79], [6.26, 3.75, 16.98], [6.51, 1.54, 17.31], [9.56, 6.07, 17.47], [4.75, 5.17, 17.57], [8.25, 4.5, 17.73], [3.44, 3.6, 17.84], [3.24, 1.56, 17.99], [6.74, 5.91, 18.33], [1.25, 2.48, 18.52], [5.2, 1.7, 18.89], [4.55, 5.55, 19.58], [8.5, 4.79, 19.95], [3.01, 1.33, 20.15], [6.51, 5.68, 20.49], [6.3, 3.64, 20.54], [1.49, 2.76, 20.72], [5.0, 2.09, 20.88], [6.98, 1.19, 21.06], [3.25, 5.71, 21.16], [3.48, 3.5, 21.44], [4.78, 0.06, 21.7], [5.24, 5.76, 22.12], [8.03, 3.37, 22.68], [5.24, 2.39, 23.04], [2.98, 5.52, 23.32], [3.28, 3.28, 23.57], [3.07, 1.22, 23.63], [5.04, 0.4, 23.85], [4.91, 6.32, 24.13], [7.03, 5.51, 24.64], [6.75, 3.35, 24.3], [6.93, 1.21, 24.53], [4.82, 4.24, 24.66], [1.94, 3.13, 25.12], [4.06, 1.58, 39.15], [2.34, 2.68, 38.59], [2.39, 0.49, 38.59], [7.44, 1.58, 38.02], [5.2, 1.58, 36.86], [2.92, 1.58, 36.86], [7.44, 1.58, 35.69], [2.39, 0.49, 35.13], [2.34, 2.68, 35.13], [4.06, 1.58, 34.56], [1.81, 1.58, 33.4], [6.3, 1.58, 33.4], [4.06, 1.58, 32.23], [2.34, 2.68, 31.66], [2.39, 0.49, 31.66], [7.45, 1.58, 31.11], [5.21, 1.58, 29.93], [2.9, 1.59, 29.92], [7.46, 1.57, 28.75], [2.37, 0.41, 28.2], [2.34, 2.75, 28.24], [4.02, 1.57, 27.58], [1.87, 1.64, 26.54], [6.29, 1.5, 26.42], [7.4, 3.77, 39.15], [5.68, 4.87, 38.59], [5.73, 2.68, 38.59], [4.01, 3.77, 38.02], [8.54, 3.77, 36.86], [6.26, 3.77, 36.86], [4.01, 3.77, 35.69], [5.73, 2.68, 35.13], [5.68, 4.87, 35.13], [7.4, 3.77, 34.56], [5.15, 3.77, 33.4], [2.87, 3.77, 33.4], [7.4, 3.77, 32.23], [5.68, 4.87, 31.66], [5.73, 2.68, 31.66], [4.01, 3.77, 31.12], [8.55, 3.77, 29.95], [6.24, 3.77, 29.93], [4.06, 3.76, 28.78], [5.73, 2.54, 28.14], [5.67, 4.98, 28.19], [7.33, 3.78, 27.65], [5.16, 3.79, 26.58], [2.84, 3.82, 26.62], [3.97, 5.96, 39.15], [5.77, 0.49, 38.59], [9.07, 4.87, 38.59], [7.35, 5.96, 38.02], [5.11, 5.96, 36.86], [9.6, 5.96, 36.86], [7.35, 5.96, 35.69], [9.07, 4.87, 35.13], [5.77, 0.49, 35.13], [3.97, 5.96, 34.56], [8.49, 5.96, 33.4], [6.21, 5.96, 33.4], [3.97, 5.96, 32.23], [5.77, 0.49, 31.66], [9.07, 4.87, 31.66], [7.36, 5.96, 31.12], [5.12, 5.95, 29.94], [9.58, 5.97, 29.93], [7.37, 5.97, 28.77], [9.08, 4.8, 28.26], [5.77, 0.57, 28.18], [3.92, 5.96, 27.58], [8.5, 5.9, 26.55], [6.25, 5.98, 26.51]], "largest_force_eV_per_A": 0.085}, "notes_on_the_results": {"warnings": ["Relaxation hadn't settled in the joined cell (0.09 eV/Å)."]}, "run_times": ["structure search with the learned potential PET-MAD and D3 (144 atoms): 283 s on 16 vCPUs (AMD EPYC).", "r²SCAN+rVV10 potentials and edges of a bulk crystal in our DFT code (12 atoms): 6 s on 16 vCPUs (AMD EPYC).", "HSE06 band edges of a bulk crystal in our DFT code (12 atoms): 7 s on 16 vCPUs (AMD EPYC).", "r²SCAN+rVV10 relaxation of a slab in our DFT code, 8 runs (72 to 144 atoms): 79 to 4,752 s each on 16 vCPUs (AMD EPYC, Intel Xeon).", "r²SCAN+rVV10 single point of a slab in our DFT code, 2 runs (144 atoms): 1,856 to 1,935 s each on 60 vCPUs (Intel Xeon).", "r²SCAN+rVV10 single point of a slab in our DFT code, 3 runs (72 atoms): 74 to 1,346 s each on 16 vCPUs (AMD EPYC)."]}